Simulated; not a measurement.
{"formula": "LaZn3N3", "space_group": "P6_3/mmc", "property": "Bader charges", "method": {"name": "r²SCAN, with Bader's analysis of the density", "program": "our DFT code", "known_error": "In our tests on over 100 crystals, our DFT code's and VASP's mean charges of an element differed by 0.01 e in the median, and by about 0.3 e at most, in perchlorates, where our DFT code's match a calculation with all the electrons."}, "notes": ["Sites are numbered by element in the order of the structure's list, and are given only where an element's atoms differ by 0.05 e or more.", "A Bader charge is not an oxidation state: in a salt it's usually smaller, and in an alloy it also counts how the atoms share the space.", "Our own script averages the atoms' charges, and gives any maximum of the density on a bond between two like atoms of a non-metal or metalloid to those atoms."], "values": {"mean_charges_e": {"La": 1.78, "Zn": 1.0, "N": -1.6}, "charges_of_unlike_sites_e": {"Zn1": 1.05, "Zn2": 0.98, "N1": -1.55, "N2": -1.62}, "mean_basin_volumes_Å3": {"La": 17.5, "Zn": 11.5, "N": 13.7}}, "structure": {"cell": {"a": 3.494, "c": 17.623}, "sites": [["La", "2a", 0, 0, 0], ["Zn", "2c", "1/3", "2/3", 0.25], ["Zn", "4f", "1/3", "2/3", 0.6367], ["N", "2d", "1/3", "2/3", 0.75], ["N", "4f", "1/3", "2/3", 0.0876]], "relaxed_in": "r²SCAN", "starting_structure": "a guess, made by putting other elements into a structure that a learned potential had relaxed, and scaling its cell"}, "ground_state": {"method": "r²SCAN", "program": "our DFT code", "energy_above_hull_meV_per_atom": 14, "magnetic_order": "none"}, "notes_on_the_results": {"notes": ["The remaining notes are on the crystal's structure and ground state.", "At its size, the gap in r²SCAN is typically 20 to 40% too narrow, by our tests, and can be under half the real one."]}, "run_times": {"this_property": ["Our DFT code, r²SCAN single point with Bader charges (14 atoms, 363 k-points): 19 s on 4 vCPUs (AMD EPYC)."]}}